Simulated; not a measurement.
{"series": "Defects on a site of As in In0.5Ga0.5As ordered in (001) planes, at the charge -1", "what_changes": "the guest", "about": "These values are gathered from the members' own records, and the series may have further members that aren't given here. A pair of members is compared in the methods that have both. The methods disagree on it if two put it in opposite orders, each by more than any stated margin, and it's otherwise too close to tell if one is within that margin. Signs are counted likewise. A percentage is null where the mean size is within the margin. Agreement between methods doesn't show that they're right.", "quantities": [{"quantity": "the relaxation volume with the Fermi level tied to the valence band's edge, in Å³", "methods_and_checks": ["Plane-wave PAW DFT, from supercells' stresses, with each method on its own lattice. Against measurements, and as a share of their mean size, HSE06 missed the volumes of 12 dopants in Si, Ge, GaAs and diamond by 20% on average, the pressure shifts of 16 levels in Si, Ge, GaAs and InP by 19%, and the traceless dipoles of 6 defects in Si and diamond by 26%, with every clear sign right. Most of those levels' shifts are largely the band's own. No other host was checked, and so no oxide or nitride."], "members": [{"member": "C on a site of As", "HSE06": -30.1, "DD-r²SCAN": -29.2, "r²SCAN": -29.6}, {"member": "Ga on a site of As", "HSE06": 4.1, "DD-r²SCAN": 3.2, "r²SCAN": 2.9}], "agreement": {"margin": 0.7, "all methods": {"on_each_member's_sign": {"agree": 2, "disagree": 0}, "on_each_pair's_order": {"agree": 1, "disagree": 0}}, "DD-r²SCAN against HSE06": {"on_each_member's_sign": {"agree": 2, "disagree": 0}, "on_each_pair's_order": {"agree": 1, "disagree": 0}, "mean_difference": 0.0, "mean_absolute_difference_as_percent_of_the_mean_size": 5.3, "mean_absolute_difference_in_changes_between_members_as_percent_of_their_mean_size": 5.3}, "r²SCAN against HSE06": {"on_each_member's_sign": {"agree": 2, "disagree": 0}, "on_each_pair's_order": {"agree": 1, "disagree": 0}, "mean_difference": -0.35, "mean_absolute_difference_as_percent_of_the_mean_size": 5.0, "mean_absolute_difference_in_changes_between_members_as_percent_of_their_mean_size": 5.0}}}]}